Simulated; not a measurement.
{"reaction": "Pt(CH3O)Cl(CO)2 + CH3OH → Pt(CH3O)2(CO)2 + HCl", "what": "Protolysis in the gas: the CH3O of CH3OH takes the place of Cl on Pt, and that leaves with its H.", "about": "One reaction of two uncharged molecules in the gas. The first is a precursor for atomic layer or chemical vapour deposition, a fragment of one or the product of its earlier exchanges, and the other a co-reactant, etchant, by-product or radical that it may meet. Such reactions run where doses overlap, and are only analogues of those on a surface. The reaction was listed by rule, so the same pair may react faster in another way, and its molecules may never have been made. Each is taken as a monomer, though some, such as BH3 and many of Al's, dimerise. Formulas show which atoms are joined, and no multiple bonds.", "method": {"program": "PySCF 2.15.1, in Gaussian basis sets with density fitting. Elements beyond Kr have scalar-relativistic core potentials, and lighter ones no relativity.", "search": "The learned potential OrbMol-v2 searched each molecule's shapes, conformers and spins. It sought the path from random guesses with the bonds half made, and by drawing the free molecules together, and followed each saddle down on both sides. Isomers of one complex are taken to interconvert freely.", "structures": "The lowest few forms of each molecule and the lowest path's saddles were relaxed in ωB97X-D3(BJ), in def2-TZVP with def2-SVP on C and H. So were that path's intermediates, and the reactants' complex and the deepest one where the potential binds them by over 34 kJ/mol, in one whole spin. That functional also gave the harmonic vibrations (by finite differences), the dipoles, the Mayer bond orders and the Hirshfeld charges, whose free atoms are spherical, spin-restricted Hartree–Fock ones.", "energies": "Single points on those structures in def2-TZVPD, with no counterpoise correction. ωB97M-V is the main method, and each molecule has the spin that is lowest in it. Open shells are unrestricted, and so is a singlet saddle, pair's complex or molecule with a partly filled d shell, where ωB97X-D3(BJ) finds that lower. Those states were tested for stability only in that functional, from which the others start. The d⁰ molecules of Cr, Ru and Os were tested too, unless a doubt says otherwise, but are taken as open shells only where all four functionals prefer that by 8 kJ/mol or more, since exact exchange favours it. Other singlet molecules are restricted and untested. r²SCAN has no exact exchange, and usually puts barriers too low. Spin–orbit coupling is left out, but for the levels of free O, OH and halogen atoms, which are from separate first-order PBE0 runs in our DFT code.", "CCSD(T)": "On restricted Hartree–Fock orbitals with a frozen core, in def2-TZVPP, plus MP2's change on going to def2-QZVPP. It isn't extrapolated to a complete basis. Transition metals' outer s and p shells, and the d shells of Ga to Br and In to I, are correlated in these valence bases with no counterpoise correction, which overbinds their saddles and complexes (by up to 26 kJ/mol, or 39%, in a few tests in MP2).", "thermal_terms": "Ideal gases at 1 bar, of rigid rotors with unscaled harmonic vibrations, each in one conformer. The entropy of modes under about 100 cm⁻¹ is damped by Grimme's formula. All the methods share these terms.", "rates": "Transition-state theory from the free reactants over each saddle, with Eckart's tunnelling. That is in series with their meeting, as hard spheres 5 Å across, and with the products' parting, by detailed balance with such a meeting (or for a single product, with its falling apart at kT/h). They're forward rates, in the limit of high pressure, with any complex in a steady state. An error of 10 kJ/mol changes one eightfold at 300 °C. The shared entropies' error can be tenfold too, and isn't in the spread."}, "known_errors": ["Against measurements on small molecules, ωB97M-V missed three of our five marks. Its reaction enthalpies are off by 7 kJ/mol on average (8%) in 27 cases with no transition metal, which passed, and by 20 (24%) in 14 with one, which missed. Its 16 rates of abstraction are off threefold on average, which passed. Its 12 other rates are off twentyfold, and their changes between like cases by 106%, which missed. The worst are its only two of transition metals: Ti(NMe2)4 with NH3 is ten million times too slow, for no known reason, and Fe(CO)4 with H2, which changes spin, 20,000 times too fast. Its 20 activation energies are off by 7 kJ/mol (42%), which missed. In that order CCSD(T), which lacks that Ti case, is off by 6%, 16%, elevenfold, eightfold and 21%. Four more cases have no calculated rate. Nearly all the rates are of silanes and germanes, and none is of Mo, W, Ru, Rh or Ir, nor of an exchange between centres, a silylation, an addition to an oxo or a transfer of O.", "In 47 random cases with a rate, most of them small, a separate search from other random starts gave one over ten times higher in 1 (2%), by 300,000 times, and over ten times lower in 2.", "DFT refines only the potential's lowest saddle for a stage, unless that fails. "], "molecules": {"Pt(CH3O)Cl(CO)2": {"spin": "singlet", "reacting_bonds": ["Pt–Cl 2.29 Å, order 0.80"], "charges_e": ["Pt +0.37"], "dipole_D": 3.74, "symmetry_number": 1}, "CH3OH": {"spin": "singlet", "reacting_bonds": ["H–O 0.96 Å, order 0.98"], "dipole_D": 1.78, "symmetry_number": 1}, "Pt(CH3O)2(CO)2": {"spin": "singlet", "reacting_bonds": ["Pt–O 1.95 Å, order 0.74"], "charges_e": ["Pt +0.41"], "dipole_D": 3.37, "symmetry_number": 1}, "HCl": {"spin": "singlet", "reacting_bonds": ["H–Cl 1.28 Å, order 0.99"], "dipole_D": 1.26, "symmetry_number": 1}}, "reaction_enthalpy_at_298_K_kJ_mol": {"ωB97M-V": 83.4, "PW6B95-D3(BJ)": 81.8, "PBE0-D3(BJ)": 81.6, "r²SCAN-D4": 66.8, "CCSD(T)": 75.8, "range": "16.6 kJ/mol, 21% of their mean size", "signs": "agree"}, "of_which_zero_point_kJ_mol": -9.9, "reaction_entropy_at_298_K_J_mol_K": -25.0, "ωB97M-V_reaction_free_energy_at_1_bar_kJ_mol": {"100 °C": 92.9, "200 °C": 95.4, "300 °C": 97.8, "400 °C": 100.2}, "paths": [{"whole_spin": "singlet", "tries": 256, "path": "The lowest found. A lower one may exist.", "stages": [{"saddle_between": "the reactants' complex and an intermediate that of the reacting bonds has only the old H–O and the new Pt–O, by descents on the potential, whose saddle is like this one", "imaginary_mode_cm-1": "56i", "enthalpy_over_the_free_reactants_at_298_K_kJ_mol": {"ωB97M-V": 51.1, "PBE0-D3(BJ)": 51.7, "r²SCAN-D4": 41.7, "CCSD(T)": 53.4, "range": "11.7 kJ/mol, 24% of their mean size", "signs": "agree"}, "of_which_zero_point_kJ_mol": 2.7, "entropy_at_298_K_J_mol_K": -168.6, "parting": ["Pt–Cl 2.94 Å, order 0.30", "H–O 1.02 Å, order 0.77"], "forming": ["Pt–O 2.12 Å, order 0.39", "H–Cl 1.88 Å, order 0.27"], "charge_on_the_first_reactants_atoms_e": -0.11, "structure_Å": "Pt 0.00 0.00 0.00; C 0.40 -2.78 -0.37; H 1.46 -2.69 -0.69; H 0.38 -2.87 0.73; H -0.01 -3.71 -0.80; O -0.40 -1.71 -0.85; C 0.41 1.68 0.89; O 0.64 2.67 1.37; C 0.42 0.58 -1.72; O 0.66 0.90 -2.78; Cl 1.88 -0.34 2.23; C -1.86 -0.19 2.48; H -2.71 -0.08 1.79; H -2.15 -0.81 3.34; H -1.53 0.80 2.83; O -0.81 -0.85 1.76; H 0.07 -0.84 2.29"}, {"no_barrier": "On the potential the free products can fall together into an intermediate with no barrier. ωB97X-D3(BJ) single points at 22 places on that approach, from +2 to -63 kJ/mol over those molecules in their lowest spins, show none over 4 kJ/mol, though one between two of them wouldn't show, and that functional and basis tend to bind more than ωB97M-V does."}]}], "rates": {"°C": [100, 200, 300, 400], "log10_rate_constant_cm3_per_molecule_and_s": {"ωB97M-V": [-22.7, -20.9, -19.7, -19.0], "PBE0-D3(BJ)": [-22.7, -20.9, -19.8, -19.0], "r²SCAN-D4": [-21.2, -19.8, -18.9, -18.2], "CCSD(T)": [-22.8, -21.1, -19.9, -19.1], "range": [1.6, 1.3, 1.0, 0.9]}, "ωB97M-V_log10_chance_per_collision": [-13.3, -11.5, -10.4, -9.7], "ωB97M-V_limited_at_300_°C_by": "a saddle", "ωB97M-V_tunnelling_factor_at_the_highest_saddle": [1.0, 1.0, 1.0, 1.0]}, "doubts": ["Some of these results are doubtful; see the notes after them."], "notes_on_the_results": {"doubts": ["The singlet saddle didn't converge in PW6B95-D3(BJ).", "DFT didn't confirm the potential's lowest saddle for a stage of the singlet path, so the one given is from its next, which was up to 39 kJ/mol higher."]}, "run_times": ["search over shapes, conformers and spins, with the learned potential OrbMol-v2, 4 runs (2 to 15 atoms): 10 to 58 s each on 4 vCPUs (AMD EPYC, Intel Xeon).", "ωB97X-D3(BJ) relaxations and vibrations, and single points in four functionals, in PySCF, 2 runs (11 to 15 atoms): 738 to 1,141 s each on 8 vCPUs (AMD EPYC).", "ωB97X-D3(BJ) relaxations and vibrations, and single points in four functionals, in PySCF, 2 runs (2 to 6 atoms): 8 to 31 s each on 4 vCPUs (AMD EPYC).", "search for a reaction's path, with the learned potential OrbMol-v2, 3 runs (17 atoms): 692 to 892 s each on 16 vCPUs (AMD EPYC).", "ωB97X-D3(BJ) saddle search and vibrations, and single points in four functionals, in PySCF (17 atoms): 7,921 s on 8 vCPUs (AMD EPYC).", "ωB97X-D3(BJ) single points along a path, in PySCF (17 atoms): 882 s on 8 vCPUs (AMD EPYC).", "ωB97X-D3(BJ) relaxation of a complex, in PySCF (17 atoms): 1,119 s on 8 vCPUs (AMD EPYC).", "CCSD(T) in a triple-zeta basis, and MP2 in that and a quadruple-zeta one, in PySCF, 2 runs (15 to 17 atoms): 3,546 to 8,710 s each on 32 vCPUs (AMD EPYC).", "CCSD(T) in a triple-zeta basis, and MP2 in that and a quadruple-zeta one, in PySCF (11 atoms): 1,873 s on 16 vCPUs (AMD EPYC).", "CCSD(T) in a triple-zeta basis, and MP2 in that and a quadruple-zeta one, in PySCF, 2 runs (2 to 6 atoms): 4 to 21 s each on 4 vCPUs (AMD EPYC)."]}